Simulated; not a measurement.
{"formula": "Ra3Zr2S7", "space_group": "I4/mmm", "property": "effective masses", "method": {"name": "r²SCAN+rVV10 without spin–orbit coupling or phonons, as the bare bands' conductivity masses, averaged over each edge's carriers at 300 K", "program": "The DFT code and BoltzTraP2 26.3.1", "known_error": "In our tests against HSE06 with spin–orbit coupling, r²SCAN's mean masses were 8% off for the electrons of 12 semiconductors and 13% off for the holes of nine, which were mostly too light."}, "notes": ["A carrier's mass is the harmonic mean over directions.", "The distance to the next band is the least at one k-point, among the states within 0.1 eV of the edge.", "Values are capped at 50 mₑ. A heavier mass is only rough, and the interpolation's noise can make it far too light.", "Coordinates of k are in the reciprocal axes of the conventional cell.", "The remaining notes are on the crystal's structure and ground state.", "Nearly all the compounds of Ra from which the hull is built are copies of like elements' compounds, so a missing competing phase is likelier than usual."], "caution": "The crystal's structure or ground state is in some doubt; see the notes after the results.", "structure": {"cell": {"a": 5.023, "c": 26.119}, "sites": [["Ra", "2a", 0, 0, 0], ["Ra", "4e", 0, 0, 0.1816], ["Zr", "4e", 0, 0, 0.4014], ["S", "2b", 0, 0, 0.5], ["S", "4e", 0, 0, 0.3043], ["S", "8g", 0, 0.5, 0.0952]], "relaxed_in": "r²SCAN+rVV10", "starting_structure": "a guess, made by putting other elements into another crystal's structure, with its cell estimated from like compounds, by learned potentials and a fit to DFT's volumes"}, "values": {"electron_mass_mₑ": 0.3, "electron_masses_by_direction_mₑ": {"in the ab plane": 0.2, "along c": "over 50"}, "electron_density_of_states_mass_mₑ": 0.77, "effective_density_of_conduction_states_at_300_K_per_cm3": 1.7e+19, "conduction_bottom_at": "Γ", "distance_to_the_next_conduction_band_eV": 0.05, "hole_mass_mₑ": 1.6, "hole_masses_by_direction_mₑ": {"in the ab plane": 1.9, "along c": 1.2}, "hole_density_of_states_mass_mₑ": 2.5, "effective_density_of_valence_states_at_300_K_per_cm3": 9.9e+19, "valence_top_at": "zone-boundary point k = (0.5, 0.5, 0)", "distance_to_the_next_valence_band_eV": 0.0}, "ground_state": {"method": "r²SCAN+rVV10", "program": "dft", "energy_above_hull_meV_per_atom": 0, "magnetic_order": "none"}, "notes_on_the_results": {"notes": ["Electrons, whose edge lies at Γ: 0.20 mₑ in the ab plane and 1700 along c, with a harmonic mean of 0.30. Their density-of-states mass, with all bands and valleys, is 0.77 mₑ. At the edge's own wavevector, the next band lies 0.06 eV higher. Among the states within 0.1 eV of the edge, that vertical distance falls to about 0.05 eV.", "The remaining notes are on the crystal's structure and ground state.", "At its size, the gap in r²SCAN+rVV10 is typically 20 to 40% too narrow, by our tests, and can be under half the real one."]}, "run_times": {"this_property": ["r²SCAN+rVV10 single point with band energies, 6 runs (12 atoms, 72 k-points): from 12 s (bands at 30 k-points) to 41 s (bands at 320 k-points) on 16 vCPUs (Intel Xeon), summing to 3.0 min.", "BoltzTraP2, band interpolation and Boltzmann transport (12 atoms, 6 bands, 603 irreducible k-points): 13 s on 4 vCPUs (Intel Xeon).", "Together these used 48 vCPU-minutes."]}}